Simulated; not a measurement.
{"formula": "LaCrTe3", "space_group": "Pnma", "property": "effective masses", "method": {"name": "r²SCAN+rVV10 without spin–orbit coupling or phonons, as the bare bands' conductivity masses, averaged over each edge's carriers at 300 K", "program": "The DFT code and BoltzTraP2 26.3.1", "known_error": "We have no test on magnets, whose masses depend strongly on the functional."}, "notes": ["A carrier's mass is the harmonic mean over directions.", "The distance to the next band is the least at one k-point, among the states within 0.1 eV of the edge.", "Spin–orbit coupling on its heavy atoms can change the masses markedly.", "The moments are held in their order, which a real crystal may have lost at 300 K. Another order, even of nearly the same energy, can halve or double a heavy mass.", "The remaining notes are on the crystal's structure and ground state.", "The ground state's band edges weren't searched for again with spin–orbit coupling, so its gap with that may be too wide. The ground state's two gaps alone don't show whether spin–orbit coupling has inverted the bands.", "r²SCAN+rVV10 can choose the wrong magnetic order, or give one to a crystal that really has none."], "caution": "Some of these results are doubtful; see the notes after them.", "structure": {"cell": {"a": 8.817, "b": 4.276, "c": 14.819}, "sites": [["La", "4c", 0.1004, 0.25, 0.1713], ["Cr", "4c", 0.338, 0.25, 0.9494], ["Te", "4c", 0.1866, 0.25, 0.7888], ["Te", "4c", 0.345, 0.25, 0.503], ["Te", "4c", 0.4886, 0.25, 0.1086]], "relaxed_in": "r²SCAN+rVV10", "starting_structure": "a guess, made by putting other elements into another crystal's structure, and relaxing or resizing it with learned potentials"}, "values": {"electron_mass_mₑ": 1.8, "electron_masses_by_direction_mₑ": {"along b": 1.0, "along c": 2.4, "along a": 3.2}, "electron_density_of_states_mass_mₑ": 3.3, "effective_density_of_conduction_states_at_300_K_per_cm3": 1.5e+20, "distance_to_the_next_conduction_band_of_its_spin_eV": 0.0, "hole_mass_mₑ": 0.54, "hole_masses_by_direction_mₑ": {"along b": 0.36, "along a": 0.67, "along c": 0.74}, "hole_density_of_states_mass_mₑ": 0.81, "effective_density_of_valence_states_at_300_K_per_cm3": 1.8e+19, "distance_to_the_next_valence_band_of_its_spin_eV": 0.0}, "ground_state": {"method": "r²SCAN+rVV10", "program": "dft", "energy_above_hull_meV_per_atom": 0, "magnetic_order": "antiferromagnetic"}, "notes_on_the_results": {"notes": ["The gap of these bands, 0.20 eV, is well under HSE06's, 0.35, but HSE06 can overstate the gaps of such compounds, so either may be the nearer.", "The real crystal may be a metal, without these band edges.", "The magnetic cell is twice as large as the crystal's primitive cell. That folds the bands, so the next band can be the same one, brought from another wavevector.", "The remaining notes are on the crystal's structure and ground state.", "Calculated moments can open a gap as narrow as this crystal's in one that is really a metal, as r²SCAN's do in TaSe₂, though a real gap may also be wider."]}, "run_times": {"this_property": ["r²SCAN+rVV10 single point with band energies, 9 runs (40 atoms, 96 k-points, spin-polarised): from 1.8 min (bands at 2 k-points) to 17 min (bands at 160 k-points) on 16 vCPUs, summing to 88 min.", "BoltzTraP2, band interpolation and Boltzmann transport (40 atoms, 24 bands, 442 irreducible k-points): 13 s on 4 vCPUs (AMD EPYC).", "Together these used 23 vCPU-hours."]}}